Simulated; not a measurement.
{"film": "amorphous In–Ga oxide (In:Ga = 1:1)", "defect": "an oxygen vacancy", "series": "Oxygen vacancies in amorphous In–Ga oxide (In:Ga = 1:1), from site to site", "method": "Plane-wave PAW DFT in our DFT code, at the one k-point (¼, ¼, ¼) and at the film's own fixed lattice. r²SCAN found the structures, with the middle of a smooth cutoff at 330 eV in the searches and then at 540 eV. HSE06, DD-PBE0 and HISS are single points at those structures, at 510 eV. DD-PBE0 has 1/ε∞ = 0.275 of exact exchange, by the film's calculated ε∞, and HISS is a double range-separated hybrid. An even number of electrons was relaxed without spin, and then tested for a lower magnetic state in r²SCAN, but in the hybrids only at saddles with a narrow gap. \"HSE06, relaxed\" is no single point, but has each structure converged again in HSE06. At each charge DFT relaxed starting structures about the site, and for a full shell that stayed there a learned potential proposed more. The lowest form at the site was taken, which needn't be the lowest in the cell. Where hops were searched, it then settled, step by step, into any lower minimum that it reaches with its electrons kept, either over less than 0.2 eV or, if that minimum is no hop away, by a way no higher than its lowest hop. Values are for the settled form unless they say otherwise. A vacancy lies at that O site of the perfect film which is left over when all O are matched to those by the least movement, so it can move while trapped electrons stay on some of the same metals. An ionised one often settles at another site, and its main level then includes that move. Annealing, which wasn't done, would let an ionised one find lower sites and the glass close up further about it, and so raise its levels. A hop moves an O or H by over 1.5 Å to another site, or changes what an H is bonded to. It keeps any trapped electrons at every minimum and saddle on its way, and in r²SCAN has a barrier back of at least 0.15 eV. Its barrier is r²SCAN's highest saddle over the start, with no zero-point energy or correction for images. Where it has several, those within 0.1 eV of that one were tested too, and some lower ones, as where its prefactor is large. Its rate adds the waiting time over any of them that lengthens the wait by a quarter or more in some method. An untested one may still be the slowest. A rate is along that one way, and counts no time in any minimum but the start. A hop's end may fall further. A single hop may be undone, so these aren't the activation energies of diffusion. Climbing-image nudged elastic bands (NEBs) ran towards the likeliest neighbouring minima. A saddle was sought at each hump, and any that converged was relaxed down both sides, until saddles, or NEBs with no hump, joined the two ends, or a few rounds had run. The lowest hops found are given, with each sort of end in turn. Rates are from harmonic transition-state theory with quantum modes and no thermal expansion, times Skodje and Truhlar's tunnelling factor for a parabolic barrier. A prefactor is one saddle's rate divided by exp(−barrier/kT), so it includes the zero-point energy, which the barrier leaves out. Every method's rate has r²SCAN's prefactor, in which any other mode within 15 cm⁻¹ of zero counts as 15. The modes are the whole cell's, at the lower cutoff. Structures and charges are r²SCAN's. In, Ga and Zn count as bonded to O within 2.65, 2.35 and 2.5 Å, and to H within 2.45, 2.2 and 2.25. A bond to O is broken or made if it passes that by 0.15 Å on both sides. Coordinates are in Å from the O, the vacant site, the H or the middle of two H.", "film's_making": "The film is modelled by 8 cubic, periodic and stoichiometric cells of 180 atoms, with no surface and no hydrogen of their own. A learned potential cooled each from a melt, at 10 K/ps from 1,900 to 700 K, at no pressure. r²SCAN relaxed the cells to zero pressure, though a cube keeps a shear stress of about 1 GPa, and aged them: it put a vacancy (neutral, and +2) or a proton at each O, or a hydride beside each metal atom, relaxed, undid that and relaxed again, and kept any form that was over 0.04 eV lower with no O–O or metal–metal bond. A wider search can still find lower ones. A sputtered or ALD film isn't made so, and its structure may differ.", "known_errors": "At 34 sites r²SCAN's search was repeated with twice the effort and another seed. Of their 50 lowest barriers, 37 stayed within 0.05 eV. The rest moved by a median of 24%, and three several-fold, mostly as the defect began in another form. At the full cutoff and with opposite finite differences, 12 hops' r²SCAN prefactors moved by 0.08 of a decade (root mean square; 20%), but the harmonic approximation itself wasn't tested. Converged again in cells eight times as large, in r²SCAN at the lower cutoff, 61 barriers moved by 0.10 eV (root mean square; 12% of their mean), and most where the defect rearranges the film widely. Nine more had saddles whose filled level lay over r²SCAN's conduction edge or within 0.3 eV of it, and at least four of those ionised. Even with their electrons kept at the defect, the nine fell by 25% on average (17% in HSE06 at those structures), and two by over 75%. At the same structures, 31 r²SCAN barriers differed in VASP by 0.05 eV (root mean square; 6%). Against the RPA at the same structures, 36 barriers of defects with H were on average 12% lower in r²SCAN, and 7 to 8% in HSE06 and DD-PBE0, while HISS's scattered by 12%. For 24 of bare vacancies, the root mean square difference was 5% in HSE06 and DD-PBE0, 10% in r²SCAN and 14% in HISS. ", "lab_check": "We found no measured barrier or rate that is known to be this defect's, so these values are unchecked. Models of films' anneals and transistors' drift that were built on like calculations have missed their tests against measurements.", "cell": {"atoms": "In36 Ga36 O108", "side_Å": 13.16, "film's_density_g/cm³": 6.02}, "site": "cell 8, site 88 (In3Ga), an O that was chosen at random, apart from its cell's others", "charges": [{"charge": "+2", "start": {"vacant_O_site_in_the_perfect_film,_which_isn't_the_chosen_one": {"its_metals_(and_how_many_O_each_has)": "In at 2.01 Å (6 O), Ga at 2.02 Å (5 O), In at 2.26 Å (7 O), In at 2.29 Å (6 O)", "Bader_charge_e": -1.3, "electron's_potential_energy_over_the_mean_at_O_eV": 0.46}}, "search": "31 relaxations at neighbouring places, 56 NEBs and 66 saddles, after pooling with another search in this cell", "hops": [{"hop": "the vacancy moves", "saddles_on_the_way": 3, "at_the_highest": "a rearrangement on the way", "film's_change": {"furthest_move": "O by 1.75 Å", "move_over_0.5_Å": "4 O and 1 Ga", "bonds_broken": "2 In–O and 4 Ga–O", "bonds_made": "3 In–O and 2 Ga–O"}, "saddle": {"its_unstable_mode_moves_most": "O", "moving_O's_metals": "Ga at 1.81 Å (4 O), In at 2.03 Å (5 O)", "atoms_within_3.5_Å_of_the_moving_O_xyz": "O 0.00 0.00 0.00; Ga 1.17 -0.56 -1.26; In -1.55 -0.23 1.30; Ga -1.46 -1.72 -1.63; O 1.10 0.86 -2.42; O 0.34 -2.16 -1.82; O -2.24 -1.84 0.10; Ga -0.78 1.37 -2.45; O 2.81 -0.78 -0.39; O 0.93 2.53 1.27; In 1.29 0.88 2.54; O -2.07 1.80 1.19; O -0.50 -0.14 3.11; O -0.27 2.93 -1.26; O -1.72 -0.29 -2.74; Ga -0.91 3.08 0.60", "imaginary_wavenumber_cm⁻¹": 136}, "end": {"metals_about_the_emptied_site": "In3Ga"}, "end_over_the_start_eV": {"r²SCAN": 0.01, "HSE06": -0.02, "DD-PBE0": -0.04, "HISS": -0.16, "HSE06, relaxed": 0.0}, "barrier_eV": {"r²SCAN": 0.34, "HSE06": 0.34, "DD-PBE0": 0.34, "HISS": 0.28, "HSE06, relaxed": 0.34}, "barrier's_range_across_methods": {"eV": 0.06, "percent_of_their_mean": 20}, "repeats": [{"method": "r²SCAN in VASP 6.6.1, with its usual PAW potentials (In_d, Ga_d, Zn, O and H), at 600 eV and at the same k-point and structures. Where a filled level lies within 0.5 eV of the conduction edge, the lower of a singlet and a triplet is taken. A charged cell's PBEsol start warns of BRMIX, as it begins from neutral atoms.", "barrier_eV": 0.38}], "zero-point_change_eV": 0.0, "rates": {"100 °C": {"prefactor_THz": 7.1, "log10_of_the_rate_per_second": {"r²SCAN": 8.2, "HSE06": 8.2, "DD-PBE0": 8.3, "HISS": 9.1, "HSE06, relaxed": 8.2}, "range_in_decades": 0.9}, "250 °C": {"prefactor_THz": 7.6, "log10_of_the_rate_per_second": {"r²SCAN": 9.6, "HSE06": 9.6, "DD-PBE0": 9.6, "HISS": 10.2, "HSE06, relaxed": 9.6}, "range_in_decades": 0.6}, "400 °C": {"prefactor_THz": 7.8, "log10_of_the_rate_per_second": {"r²SCAN": 10.3, "HSE06": 10.3, "DD-PBE0": 10.4, "HISS": 10.8, "HSE06, relaxed": 10.3}, "range_in_decades": 0.5}}}, {"hop": "the vacancy moves", "saddles_on_the_way": 3, "at_the_highest": "a rearrangement on the way", "film's_change": {"furthest_move": "O by 1.63 Å", "move_over_0.5_Å": "7 O, 2 Ga and 1 In", "bonds_broken": "3 In–O and 2 Ga–O", "bonds_made": "5 In–O and 5 Ga–O"}, "saddle": {"its_unstable_mode_moves_most": "O", "moving_O's_metals": "Ga at 1.85 Å (4 O), In at 2.05 Å (6 O), In at 2.13 Å (6 O)", "atoms_within_3.5_Å_of_the_moving_O_xyz": "O 0.00 0.00 0.00; Ga 1.06 -0.47 1.44; In -0.58 1.91 0.45; In -1.09 -0.57 -1.74; Ga -1.84 -1.22 1.30; O -1.18 1.61 -1.74; O 1.24 1.28 1.98; O -0.31 -1.13 2.43; O 2.26 -1.48 0.45; O -2.75 -0.46 -0.20; O -0.65 -2.56 -0.95; In 2.80 0.05 -1.10; O 2.02 -1.43 -2.33; O 2.74 2.08 -0.42; O -0.10 -0.08 -3.47", "imaginary_wavenumber_cm⁻¹": 147}, "end": {"metals_about_the_emptied_site": "In2Ga2"}, "end_over_the_start_eV": {"r²SCAN": 0.4, "HSE06": 0.62, "DD-PBE0": 0.65, "HISS": 0.8, "HSE06, relaxed": 0.63}, "barrier_eV": {"r²SCAN": 0.71, "HSE06": 0.88, "DD-PBE0": 0.91, "HISS": 1.07, "HSE06, relaxed": 0.89}, "barrier's_range_across_methods": {"eV": 0.36, "percent_of_their_mean": 40}, "zero-point_change_eV": -0.08, "other_saddles_that_slow_it": [{"over_r²SCAN's_highest_eV": {"r²SCAN": -0.03, "HSE06": -0.15, "DD-PBE0": -0.17, "HISS": -0.24}, "imaginary_wavenumber_cm⁻¹": 126, "zero-point_change_eV": -0.03, "prefactor_THz": {"100 °C": 19.0, "250 °C": 18.0, "400 °C": 18.0}}, {"over_r²SCAN's_highest_eV": {"r²SCAN": -0.19, "HSE06": -0.24, "DD-PBE0": -0.24, "HISS": -0.25}, "imaginary_wavenumber_cm⁻¹": 125, "zero-point_change_eV": -0.04, "prefactor_THz": {"100 °C": 17.0, "250 °C": 14.0, "400 °C": 13.0}}], "rates": {"100 °C": {"prefactor_THz": 350.0, "log10_of_the_rate_per_second": {"r²SCAN": 3.9, "HSE06": 2.6, "DD-PBE0": 2.2, "HISS": 0.0, "HSE06, relaxed": 2.5}, "range_in_decades": 3.9}, "250 °C": {"prefactor_THz": 270.0, "log10_of_the_rate_per_second": {"r²SCAN": 6.6, "HSE06": 5.7, "DD-PBE0": 5.5, "HISS": 4.0, "HSE06, relaxed": 5.7}, "range_in_decades": 2.5}, "400 °C": {"prefactor_THz": 240.0, "log10_of_the_rate_per_second": {"r²SCAN": 8.0, "HSE06": 7.4, "DD-PBE0": 7.3, "HISS": 6.2, "HSE06, relaxed": 7.4}, "range_in_decades": 1.8}}, "notes": ["Its rates count the other saddles given too, while the barrier and the prefactor beside them are those of r²SCAN's highest alone. A height over it is from single points at both saddles, as the search left them, with spin tested only at a narrow gap. Relaxed HSE06 takes HSE06's."]}, {"hop": "the vacancy moves", "saddles_on_the_way": 2, "at_the_highest": "a rearrangement on the way", "film's_change": {"furthest_move": "O by 2.94 Å", "move_over_0.5_Å": "6 O, 1 Ga and 1 In", "bonds_broken": "4 In–O and 1 Ga–O", "bonds_made": "5 In–O and 2 Ga–O"}, "saddle": {"its_unstable_mode_moves_most": "O", "moving_O's_metals": "In at 2.11 Å (5 O), In at 2.15 Å (6 O)", "atoms_within_3.5_Å_of_the_moving_O_xyz": "O 0.00 0.00 0.00; In -1.66 -1.30 0.07; In 1.97 -0.57 0.63; Ga 1.23 -0.96 -2.02; In -1.09 1.12 2.23; O 1.40 -2.23 -0.69; O -1.30 -1.01 2.20; O -2.54 0.40 -1.01; In -1.02 1.50 -2.12; O 0.40 2.79 -0.96; O 2.61 0.20 -1.50; O 2.39 1.49 1.36; O 0.59 0.52 -3.03; Ga 1.28 2.91 0.73; O 1.49 -2.18 2.20; O -0.20 2.93 1.86", "imaginary_wavenumber_cm⁻¹": 155}, "end": {"metals_about_the_emptied_site": "In2Ga"}, "end_over_the_start_eV": {"r²SCAN": 0.46, "HSE06": 0.58, "DD-PBE0": 0.61, "HISS": 0.75, "HSE06, relaxed": 0.61}, "barrier_eV": {"r²SCAN": 0.77, "HSE06": 0.9, "DD-PBE0": 0.93, "HISS": 1.09, "HSE06, relaxed": 0.92}, "barrier's_range_across_methods": {"eV": 0.31, "percent_of_their_mean": 34}, "zero-point_change_eV": -0.05, "rates": {"100 °C": {"prefactor_THz": 35.0, "log10_of_the_rate_per_second": {"r²SCAN": 3.1, "HSE06": 1.3, "DD-PBE0": 1.0, "HISS": -1.1, "HSE06, relaxed": 1.1}, "range_in_decades": 4.2}, "250 °C": {"prefactor_THz": 28.0, "log10_of_the_rate_per_second": {"r²SCAN": 6.0, "HSE06": 4.7, "DD-PBE0": 4.5, "HISS": 3.0, "HSE06, relaxed": 4.6}, "range_in_decades": 3.0}, "400 °C": {"prefactor_THz": 26.0, "log10_of_the_rate_per_second": {"r²SCAN": 7.6, "HSE06": 6.6, "DD-PBE0": 6.5, "HISS": 5.3, "HSE06, relaxed": 6.5}, "range_in_decades": 2.3}}}, {"hop": "the vacancy moves", "saddles_on_the_way": 3, "at_the_highest": "a rearrangement on the way", "film's_change": {"furthest_move": "O by 1.92 Å", "move_over_0.5_Å": "11 O, 1 Ga and 3 In", "bonds_broken": "7 In–O and 2 Ga–O", "bonds_made": "5 In–O and 5 Ga–O"}, "saddle": {"its_unstable_mode_moves_most": "O", "moving_O's_metals": "Ga at 1.89 Å (4 O), In at 2.03 Å (5 O), In at 2.11 Å (6 O)", "atoms_within_3.5_Å_of_the_moving_O_xyz": "O 0.00 0.00 0.00; Ga 1.20 -0.61 1.33; In -0.26 1.91 0.64; In -0.99 -0.57 -1.78; Ga -1.49 -1.66 1.24; O -1.06 -2.36 -0.48; O 1.39 1.13 1.96; O -0.03 -1.37 2.41; O 0.63 0.32 -2.73; O 2.34 -1.67 0.34; In 2.83 -0.06 -1.27; O -3.07 0.14 -0.69; O -2.45 -0.26 2.03; O -1.96 2.81 -0.26; O -1.07 2.11 2.53; O 2.88 1.91 -0.42", "imaginary_wavenumber_cm⁻¹": 59}, "end": {"metals_about_the_emptied_site": "In2Ga"}, "end_over_the_start_eV": {"r²SCAN": 0.67, "HSE06": 0.74, "DD-PBE0": 0.76, "HISS": 0.88, "HSE06, relaxed": 0.76}, "barrier_eV": {"r²SCAN": 0.94, "HSE06": 1.08, "DD-PBE0": 1.12, "HISS": 1.34}, "barrier's_range_across_methods": {"eV": 0.39, "percent_of_their_mean": 35}, "zero-point_change_eV": -0.09, "other_saddles_that_slow_it": [{"over_r²SCAN's_highest_eV": {"r²SCAN": -0.04, "HSE06": -0.04, "DD-PBE0": -0.05, "HISS": -0.11}, "imaginary_wavenumber_cm⁻¹": 46, "zero-point_change_eV": -0.07, "prefactor_THz": {"100 °C": 66.0, "250 °C": 51.0, "400 °C": 46.0}}], "rates": {"100 °C": {"prefactor_THz": 520.0, "log10_of_the_rate_per_second": {"r²SCAN": 1.5, "HSE06": -0.3, "DD-PBE0": -0.8, "HISS": -3.5}, "range_in_decades": 4.9}, "250 °C": {"prefactor_THz": 370.0, "log10_of_the_rate_per_second": {"r²SCAN": 4.9, "HSE06": 3.6, "DD-PBE0": 3.3, "HISS": 1.5}, "range_in_decades": 3.4}, "400 °C": {"prefactor_THz": 320.0, "log10_of_the_rate_per_second": {"r²SCAN": 6.8, "HSE06": 5.8, "DD-PBE0": 5.6, "HISS": 4.2}, "range_in_decades": 2.6}}, "notes": ["At the saddle, a run in relaxed HSE06 failed.", "Its rates count the other saddle given too, while the barrier and the prefactor beside them are those of r²SCAN's highest alone. A height over it is from single points at both saddles, as the search left them, with spin tested only at a narrow gap."]}]}, {"charge": "0", "start": {"vacant_O_site_in_the_perfect_film": {"its_metals_(and_how_many_O_each_has)": "Ga at 1.94 Å (5 O), In at 2.15 Å (5 O), In at 2.23 Å (6 O), In at 2.25 Å (5 O)", "Bader_charge_e": -1.31, "electron's_potential_energy_over_the_mean_at_O_eV": 0.19}, "trapped_electrons": {"of_the_highest_filled_level": "Ga with 4 O has 19% (and gains 0.57 e), In with 4 O has 18% (and gains 0.52 e)", "closest_of_those_metals": "Ga–In at 3.09 Å, against 3.78 in the perfect film"}}, "search": "11 relaxations at neighbouring places, 11 NEBs and 15 saddles", "ionising": "It can give electrons to the conduction band. In r²SCAN the lowest such way found has its top 0.03 eV over the start. That is only an upper bound, and has no rate, since the band lies well over its true edge at this k-point.", "hops": "None with a converged saddle and its electrons trapped all the way was found within about 3.5 eV, which doesn't show that there is none."}], "note_on_the_runs": "A run of rough relaxations has up to four, with the time of all and the steps of the longest.", "run_times": ["rough r²SCAN relaxations of a search, in our DFT code, 17 runs (179 atoms): 74 to 710 s each on 8 vCPUs (AMD EPYC, Intel Xeon).", "rough r²SCAN bands, with their saddles and descents, in our DFT code, 67 runs (179 atoms): 106 to 2,298 s each on 8 vCPUs (AMD EPYC, Intel Xeon).", "a rough r²SCAN saddle and its descents, in our DFT code, 3 runs (179 atoms): 416 to 517 s each on 4 vCPUs (AMD EPYC 9755).", "r²SCAN saddle search and single point, in our DFT code, 5 runs (179 atoms): 244 to 421 s each on 8 vCPUs (AMD EPYC).", "single points in HSE06, DD-PBE0, HISS, with the search for lower states, in our DFT code, 2 runs (179 atoms): 39 to 40 s each on one H100.", "HSE06 saddle search and single point, in our DFT code (179 atoms): 31 s on one H100.", "r²SCAN relaxation and single point, in our DFT code, 4 runs (179 atoms): 266 to 313 s each on 8 vCPUs (AMD EPYC, AMD EPYC 9755).", "HSE06 relaxation and single point, in our DFT code (179 atoms): 22 s on one H100.", "the whole cell's rough r²SCAN force constants, by finite differences, in our DFT code, 4 runs (179 atoms): 183 to 247 s each on one H200.", "the whole cell's rough r²SCAN force constants, by finite differences, in our DFT code, 5 runs (179 atoms): 184 to 230 s each on one H100.", "single points in HSE06, DD-PBE0, HISS, with the search for lower states, in our DFT code, 6 runs (179 atoms): 39 to 63 s each on one H200.", "HSE06 saddle search and single point, in our DFT code, 2 runs (179 atoms): 37 s each on one H200.", "HSE06 relaxation and single point, in our DFT code, 3 runs (179 atoms): 24 to 32 s each on one H200.", "single points in r²SCAN, HSE06, DD-PBE0, HISS, with the search for lower states, in our DFT code, 7 runs (179 atoms): 42 to 63 s each on one H100."]}